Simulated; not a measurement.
{"reaction": "Rh(EtCp)(cod) + CH3 → Rh(cyclo[C(CHCH3)CHCHCHCH])(cod) + CH4", "what": "Abstraction in the gas: CH3 takes H from C.", "abbreviations": {"EtCp": "ethylcyclopentadienyl, C7H9", "cod": "1,5-cyclooctadiene, C8H12"}, "about": "One reaction of two uncharged molecules in the gas. The first is a precursor for atomic layer or chemical vapour deposition, a fragment of one or the product of its earlier exchanges, and the other a co-reactant, etchant, by-product or radical that it may meet. Such reactions run where doses overlap, and are only analogues of those on a surface. The reaction was listed by rule, so the same pair may react faster in another way, and its molecules may never have been made. Each is taken as a monomer, though some, such as BH3 and many of Al's, dimerise. Formulas show which atoms are joined, and no multiple bonds.", "method": {"program": "PySCF 2.15.1, in Gaussian basis sets with density fitting. Elements beyond Kr have scalar-relativistic core potentials, and lighter ones no relativity.", "search": "The learned potential OrbMol-v2 searched each molecule's shapes, conformers and spins. It sought the path from random guesses with the bonds half made, and by drawing the free molecules together, and followed each saddle down on both sides. Isomers of one complex are taken to interconvert freely.", "structures": "The lowest few forms of each molecule and the lowest path's saddles were relaxed in ωB97X-D3(BJ), in def2-TZVP with def2-SVP on C and H. So were that path's intermediates, and the reactants' complex and the deepest one where the potential binds them by over 34 kJ/mol, in one whole spin. That functional also gave the harmonic vibrations (by finite differences), the dipoles, the Mayer bond orders and the Hirshfeld charges, whose free atoms are spherical, spin-restricted Hartree–Fock ones.", "energies": "Single points on those structures in def2-TZVPD, with no counterpoise correction. ωB97M-V is the main method, and each molecule has the spin that is lowest in it. Open shells are unrestricted, and so is a singlet saddle, pair's complex or molecule with a partly filled d shell, where ωB97X-D3(BJ) finds that lower. Those states were tested for stability only in that functional, from which the others start. The d⁰ molecules of Cr, Ru and Os were tested too, unless a doubt says otherwise, but are taken as open shells only where all four functionals prefer that by 8 kJ/mol or more, since exact exchange favours it. Other singlet molecules are restricted and untested. r²SCAN has no exact exchange, and usually puts barriers too low. Spin–orbit coupling is left out, but for the levels of free O, OH and halogen atoms, which are from separate first-order PBE0 runs in our DFT code.", "thermal_terms": "Ideal gases at 1 bar, of rigid rotors with unscaled harmonic vibrations, each in one conformer. The entropy of modes under about 100 cm⁻¹ is damped by Grimme's formula. All the methods share these terms.", "rates": "Transition-state theory from the free reactants over each saddle, with Eckart's tunnelling. That is in series with their meeting, as hard spheres 5 Å across, and with the products' parting, by detailed balance with such a meeting (or for a single product, with its falling apart at kT/h). They're forward rates, in the limit of high pressure, with any complex in a steady state. An error of 10 kJ/mol changes one eightfold at 300 °C. The shared entropies' error can be tenfold too, and isn't in the spread."}, "known_errors": ["Against measurements on small molecules, ωB97M-V missed three of our five marks. Its reaction enthalpies are off by 7 kJ/mol on average (8%) in 27 cases with no transition metal, which passed, and by 20 (24%) in 14 with one, which missed. Its 16 rates of abstraction are off threefold on average, which passed. Its 12 other rates are off twentyfold, and their changes between like cases by 106%, which missed. The worst are its only two of transition metals: Ti(NMe2)4 with NH3 is ten million times too slow, for no known reason, and Fe(CO)4 with H2, which changes spin, 20,000 times too fast. Its 20 activation energies are off by 7 kJ/mol (42%), which missed. In that order CCSD(T), which lacks that Ti case, is off by 6%, 16%, elevenfold, eightfold and 21%. Four more cases have no calculated rate. Nearly all the rates are of silanes and germanes, and none is of Mo, W, Ru, Rh or Ir, nor of an exchange between centres, a silylation, an addition to an oxo or a transfer of O.", "In 47 random cases with a rate, most of them small, a separate search from other random starts gave one over ten times higher in 1 (2%), by 300,000 times, and over ten times lower in 2.", "DFT refines only the potential's lowest saddle for a stage, unless that fails. "], "molecules": {"Rh(EtCp)(cod)": {"spin": "singlet", "reacting_bonds": ["C–H 1.10 Å, order 0.93"], "charges_e": ["Rh +0.35", "C -0.07"], "dipole_D": 0.41, "symmetry_number": 1}, "CH3": {"spin": "doublet", "dipole_D": 0.0, "symmetry_number": 6}, "Rh(cyclo[C(CHCH3)CHCHCHCH])(cod)": {"spin": "doublet", "charges_e": ["Rh +0.35"], "dipole_D": 0.34, "symmetry_number": 1}, "CH4": {"spin": "singlet", "reacting_bonds": ["C–H 1.10 Å, order 1.00"], "dipole_D": 0.0, "symmetry_number": 12}}, "reaction_enthalpy_at_298_K_kJ_mol": {"ωB97M-V": -66.3, "PW6B95-D3(BJ)": -78.4, "PBE0-D3(BJ)": -73.2, "r²SCAN-D4": -76.0, "range": "12.1 kJ/mol, 16% of their mean size", "signs": "agree"}, "of_which_zero_point_kJ_mol": 1.5, "reaction_entropy_at_298_K_J_mol_K": 3.8, "ωB97M-V_reaction_free_energy_at_1_bar_kJ_mol": {"100 °C": -67.5, "200 °C": -67.4, "300 °C": -67.3, "400 °C": -67.1}, "paths": [{"whole_spin": "doublet", "tries": 224, "path": "The lowest found. A lower one may exist.", "stages": [{"saddle_between": "the reactants' complex and the products' complex, by descents on the potential, whose saddle is like this one", "imaginary_mode_cm-1": "1662i", "enthalpy_over_the_free_reactants_at_298_K_kJ_mol": {"ωB97M-V": 38.8, "PW6B95-D3(BJ)": 27.7, "PBE0-D3(BJ)": 22.6, "r²SCAN-D4": 21.6, "range": "17.2 kJ/mol, 62% of their mean size", "signs": "agree"}, "of_which_zero_point_kJ_mol": -3.1, "entropy_at_298_K_J_mol_K": -141.5, "parting": ["C–H 1.28 Å, order 0.55"], "forming": ["C–H 1.42 Å, order 0.49"], "charge_on_the_first_reactants_atoms_e": 0.02, "spin_on_them": 0.46, "structure_Å": "Rh 0.00 0.00 0.00; C 1.63 -3.78 -0.01; H 1.40 -4.85 -0.12; H 1.47 -3.29 -0.99; H 2.70 -3.69 0.23; C 0.76 -3.14 1.06; H 0.81 -3.69 2.02; H -0.45 -3.37 0.71; C 0.92 -1.68 1.26; C 1.92 -0.82 0.67; H 2.70 -1.14 -0.03; C 1.83 0.49 1.26; H 2.48 1.33 1.05; C 0.70 0.48 2.10; H 0.32 1.33 2.68; C 0.13 -0.84 2.09; H -0.74 -1.17 2.67; C -2.08 0.06 -0.36; H -2.59 -0.42 0.48; C -1.59 1.37 -0.12; H -1.78 1.78 0.88; C -1.35 2.41 -1.19; H -0.77 3.23 -0.72; H -2.30 2.86 -1.52; C -0.54 1.86 -2.37; H 0.05 2.66 -2.83; H -1.21 1.48 -3.16; C 0.39 0.73 -1.93; H 1.46 0.96 -2.00; C 0.03 -0.64 -1.99; H 0.85 -1.35 -2.13; C -1.32 -1.15 -2.46; H -1.36 -2.23 -2.23; H -1.41 -1.06 -3.56; C -2.48 -0.44 -1.74; H -2.86 0.41 -2.34; H -3.33 -1.13 -1.65; C -1.77 -3.69 0.29; H -2.19 -4.29 1.11; H -2.22 -2.70 0.17; H -1.64 -4.24 -0.64"}], "lowest_complexes_found": [{"what": "the reactants' complex", "enthalpy_over_the_free_reactants_at_298_K_kJ_mol": {"ωB97M-V": -3.1, "PW6B95-D3(BJ)": -3.8, "PBE0-D3(BJ)": -3.8, "r²SCAN-D4": -2.3, "range": "1.5 kJ/mol, of values near zero", "signs": "agree"}, "entropy_at_298_K_J_mol_K": -98.7, "parting": ["C–H 1.10 Å, order 0.93"], "forming": ["C–H 2.98 Å, order 0.00"], "charge_on_the_first_reactants_atoms_e": -0.02, "spin_on_them": 0.03}]}], "rates": {"°C": [100, 200, 300, 400], "log10_rate_constant_cm3_per_molecule_and_s": {"ωB97M-V": [-18.4, -17.5, -16.8, -16.2], "PW6B95-D3(BJ)": [-16.9, -16.3, -15.8, -15.4], "PBE0-D3(BJ)": [-16.3, -15.7, -15.3, -15.0], "r²SCAN-D4": [-16.1, -15.6, -15.2, -14.9], "range": [2.3, 1.9, 1.6, 1.3]}, "ωB97M-V_log10_chance_per_collision": [-9.2, -8.3, -7.6, -7.1], "ωB97M-V_limited_at_300_°C_by": "a saddle", "ωB97M-V_tunnelling_factor_at_the_highest_saddle": [7.5, 3.3, 2.2, 1.8]}, "run_times": ["search over shapes, conformers and spins, with the learned potential OrbMol-v2, 2 runs (36 to 37 atoms): 287 to 355 s each on 16 vCPUs (AMD EPYC).", "ωB97X-D3(BJ) relaxations and vibrations, and single points in four functionals, in PySCF, 2 runs (36 to 37 atoms): 8,662 to 8,921 s each on 16 vCPUs (AMD EPYC, Intel Xeon).", "search over shapes, conformers and spins, with the learned potential OrbMol-v2, 2 runs (4 to 5 atoms): 9 to 13 s each on 4 vCPUs (AMD EPYC, Intel Xeon).", "ωB97X-D3(BJ) relaxations and vibrations, and single points in four functionals, in PySCF, 2 runs (4 to 5 atoms): 15 to 17 s each on 4 vCPUs (AMD EPYC).", "search for a reaction's path, with the learned potential OrbMol-v2, 2 runs (41 atoms): 2,450 to 2,577 s each on 16 vCPUs (AMD EPYC).", "ωB97X-D3(BJ) saddle search and vibrations, and single points in four functionals, in PySCF (41 atoms): 15,710 s on 16 vCPUs (Intel Xeon).", "ωB97X-D3(BJ) relaxation of a complex, its vibrations, and single points in four functionals, in PySCF (41 atoms): 13,228 s on 16 vCPUs (AMD EPYC)."]}